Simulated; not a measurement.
{"material": "P6₃mc CdS(11-20) on P6₃/mmc BN(0001)", "family": "junctions of semiconductors and insulators", "design": {"substrate": "BN", "film": "CdS", "fit": 1}, "method": "One abrupt interface between two stoichiometric slabs in vacuum, at 0 K, with the film strained to the substrate. Indices are on the axes of each space group's standard setting. Each crystal was relaxed beforehand in r²SCAN+rVV10 in VASP. The learned potential PET-MAD ranked its faces and endings, and with D3 chose the arrangement, and but for magnetic metals and some other magnets set the film's thinning and inner displacements and each slab's far face, which DFT holds as they are. r²SCAN+rVV10 in our DFT code (PAW, 480 eV, dipole correction) relaxed up to 6 Å on each side of the interface, and the same atoms of each slab alone, for up to three pairs of endings. The values are those of the pair with the highest work of separation less the cost of its two cuts, which is the potential's less what the bare slabs gain in DFT. Band edges are those of the unstrained bulk crystals in HSE06, plus any spin–orbit shift from r²SCAN in VASP, lined up by the atoms' potentials in each slab's middle, and followed to the interface along any field there.", "check_against_measurements": {"summary": "The valence offsets were compared with published measurements on 103 pairs, whatever face was measured, and the conduction offsets on 40, many of them derived from measured gaps. They were 0.91 and 0.93 eV off (root mean square). Half of the valence offsets were within 0.38 eV, but 19 missed by over 1 eV, and the worst by 3.9 eV. Sorted afterwards, those with a face that is said to be made neutral by a partly filled plane, or with a warning of a field, did no better than predicting no change, and those with a gap of over 6 eV were about 1.2 eV off. The work and the dipole are unchecked. About a fifth of the library was added after this comparison: most of its magnets, ordered alloys and semimetals, every crystal of over 24 atoms, and those with Pr, Nd or a noble gas.", "properties": {"valence offset": {"bar": "missed, with a mean error in a change of 0.92 eV, against a bar of 0.35 and 1.76 for predicting no change", "least_change_taken_as_resolved": "0.95 eV"}, "conduction offset": {"bar": "missed, with a mean error in a change of 0.70 eV, against a bar of 0.35 and 1.42 for predicting no change", "least_change_taken_as_resolved": "0.95 eV"}}}, "warnings": ["Nothing tests how far the two crystals would react in time, or whether this interface could be grown. Other faces, endings or oxygen contents can give very different values."], "substrate": {"formula": "BN", "space_group": "P6_3/mmc", "lattice_lengths_A": [2.502, 2.502, 6.471], "face": "(0001)", "cells_in_the_ending": 1, "outer_planes_before_relaxing": "BN, BN at 3.2 Å", "on_the_relaxed_bare_face": "each element's outermost atom lies at a depth of 0.0 Å for B and 0.0 Å for N", "hse06_gap_eV": 5.52, "r2scan_rvv10_gap_without_spin_orbit_coupling_eV": 4.72, "spin_orbit_coupling_included": false, "bare_ionisation_energy_eV": 6.58, "bare_electron_affinity_eV": 1.07}, "film": {"formula": "CdS", "space_group": "P6_3mc", "lattice_lengths_A": [4.149, 4.149, 6.761], "face": "(11-20)", "cells_in_the_ending": 1, "outer_planes_before_relaxing": "Cd₂S₂, Cd₂S₂ at 2.1 Å", "on_the_relaxed_bare_face": "each element's outermost atom lies at a depth of 0.0 Å for S and 0.6 Å for Cd", "note": "The lattice lengths are the unstrained crystal's, and the bare levels the strained film's.", "hse06_gap_eV": 2.19, "r2scan_rvv10_gap_without_spin_orbit_coupling_eV": 1.59, "spin_orbit_coupling_included": true, "bare_ionisation_energy_eV": 6.6, "bare_electron_affinity_eV": 4.41}, "fit": "2 cells of CdS(11-20) on 17 of BN(0001), with [0001] along [5-4-10], in 92.2 Å² and 276 atoms; the film is strained by −0.9% and −4.3% in the plane and +3.3% along its normal", "values": {"valence_offset_eV": 0.26, "conduction_offset_eV": -3.07, "work_of_separation_J_per_m2": 0.25, "shortest_distance_across_A": 3.28, "interface_dipole_eV": 0.28, "alignment": "straddling (type I), with the lower conduction edge in CdS and the higher valence edge in CdS"}, "standard_errors": {}, "definitions": {"valence_offset_eV": "The film's valence edge less the substrate's.", "conduction_offset_eV": "The film's conduction edge less the substrate's.", "work_of_separation_J_per_m2": "The energy to part the interface into two relaxed slabs, with the film still strained.", "shortest_distance_across_A": "The shortest distance between an atom of the substrate and one of the film.", "interface_dipole_eV": "How far joining raises the film's levels against the substrate's, from where a common vacuum level puts them."}, "search": ["the learned potential PET-MAD, with D3's dispersion, relaxed 32 placings, and has a work of separation of 0.26 J/m² for this one", "BN ends, before relaxing and in one cell of its face, in BN, BN at 3.2 Å", "CdS ends, before relaxing and in one cell of its face, in Cd₂S₂, Cd₂S₂ at 2.1 Å"], "other_endings": [], "bonding": "shortest distance across 3.28 Å (S–B, the film's atom first); contacts within 1.17 times their covalent radii and 0.7 Å of both atoms' shortest: none", "structure": {"cell_A": [[-1.251, 6.501, 0.0], [-13.763, -2.167, 0.0], [0.0, 0.0, 50.4]], "symbols": "B N B N B N B N B N B N B N B N B N B N B N B N B N B N B N B N B N B N B N B N B N B N B N B N B N B N B N B N B N B N B N B N B N B N B N B N B N B N B N B N B N B N B N B N B N B N B N B N B N B N B N B N B N B N B N B N B N B N B N B N B N B N B N B N B N B N B N B N B N B N B N B N B N B N B N B N B N B N B N B N B N B N B N B N B N B N B N B N B N B N B N B N B N B N B N B N B N B N B N B N B N B N Cd Cd S S Cd Cd S S Cd Cd S S Cd Cd S S Cd Cd S S Cd Cd S S Cd Cd S S Cd Cd S S Cd Cd S S Cd Cd S S Cd Cd S S Cd Cd S S Cd Cd S S Cd Cd S S Cd Cd S S Cd Cd S S Cd Cd S S Cd Cd S S", "substrate_atoms": 204, "positions_from_the_learned_potential_A": [[-12.49, 1.44, 6.59], [-11.24, 0.72, 6.59], [-11.27, 0.71, 9.91], [-12.52, 1.44, 9.91], [-12.51, 1.44, 13.28], [-11.26, 0.72, 13.28], [-11.26, 0.72, 16.52], [-12.51, 1.44, 16.52], [-12.5, 1.46, 19.88], [-11.25, 0.73, 19.88], [-11.26, 0.74, 23.2], [-12.51, 1.46, 23.2], [-13.75, 3.61, 6.59], [-12.49, 2.89, 6.59], [-12.52, 2.88, 9.91], [-13.77, 3.6, 9.91], [-13.76, 3.61, 13.28], [-12.51, 2.89, 13.28], [-12.51, 2.89, 16.52], [-13.76, 3.61, 16.52], [-13.75, 3.62, 19.88], [-12.5, 2.9, 19.88], [-12.51, 2.91, 23.2], [-13.76, 3.63, 23.21], [-9.99, 1.44, 6.59], [-8.74, 0.72, 6.59], [-8.77, 0.71, 9.91], [-10.02, 1.44, 9.91], [-10.01, 1.44, 13.28], [-8.76, 0.72, 13.28], [-8.76, 0.72, 16.52], [-10.01, 1.44, 16.52], [-10.0, 1.45, 19.88], [-8.75, 0.73, 19.88], [-8.76, 0.74, 23.2], [-10.01, 1.46, 23.2], [-11.24, 3.61, 6.59], [-9.99, 2.89, 6.59], [-10.02, 2.88, 9.91], [-11.27, 3.6, 9.91], [-11.26, 3.61, 13.28], [-10.01, 2.89, 13.28], [-10.01, 2.89, 16.52], [-11.26, 3.61, 16.52], [-11.25, 3.62, 19.88], [-10.0, 2.9, 19.87], [-10.01, 2.91, 23.18], [-11.26, 3.63, 23.2], [-11.24, -0.72, 6.59], [-9.99, -1.44, 6.59], [-10.02, -1.45, 9.91], [-11.27, -0.73, 9.91], [-11.26, -0.72, 13.28], [-10.01, -1.44, 13.28], [-10.01, -1.44, 16.52], [-11.26, -0.72, 16.52], [-11.25, -0.72, 19.88], [-10.0, -1.44, 19.88], [-10.01, -1.43, 23.2], [-11.26, -0.71, 23.19], [-7.49, 1.44, 6.59], [-6.24, 0.72, 6.59], [-6.27, 0.71, 9.91], [-7.52, 1.44, 9.91], [-7.51, 1.44, 13.28], [-6.26, 0.72, 13.28], [-6.26, 0.72, 16.52], [-7.51, 1.44, 16.52], [-7.5, 1.45, 19.88], [-6.25, 0.73, 19.88], [-6.26, 0.73, 23.21], [-7.51, 1.46, 23.2], [-8.74, 3.61, 6.59], [-7.49, 2.89, 6.59], [-7.52, 2.88, 9.91], [-8.77, 3.6, 9.91], [-8.76, 3.61, 13.28], [-7.51, 2.89, 13.28], [-7.51, 2.89, 16.52], [-8.76, 3.61, 16.52], [-8.75, 3.62, 19.88], [-7.5, 2.89, 19.88], [-7.51, 2.9, 23.19], [-8.76, 3.62, 23.14], [-8.74, -0.72, 6.59], [-8.74, 5.06, 6.59], [-8.77, 5.05, 9.91], [-8.77, -0.73, 9.91], [-8.76, -0.72, 13.28], [-8.76, 5.06, 13.28], [-8.76, 5.06, 16.52], [-8.76, -0.72, 16.52], [-8.75, -0.71, 19.88], [-8.75, 5.06, 19.87], [-8.76, 5.07, 23.18], [-8.76, -0.71, 23.22], [-4.99, 1.44, 6.59], [-3.74, 0.72, 6.59], [-3.76, 0.71, 9.91], [-5.01, 1.44, 9.91], [-5.0, 1.44, 13.28], [-3.75, 0.72, 13.28], [-3.75, 0.72, 16.52], [-5.0, 1.44, 16.52], [-5.0, 1.45, 19.88], [-3.75, 0.73, 19.88], [-3.75, 0.73, 23.23], [-5.0, 1.46, 23.2], [-6.24, 3.61, 6.59], [-4.99, 2.89, 6.59], [-5.01, 2.88, 9.91], [-6.27, 3.6, 9.91], [-6.26, 3.61, 13.28], [-5.0, 2.89, 13.28], [-5.0, 2.89, 16.52], [-6.26, 3.61, 16.52], [-6.25, 3.62, 19.88], [-5.0, 2.89, 19.88], [-5.0, 2.9, 23.22], [-6.26, 3.62, 23.24], [-6.24, -0.72, 6.59], [-6.24, 5.06, 6.59], [-6.27, 5.05, 9.91], [-6.27, -0.73, 9.91], [-6.26, -0.72, 13.28], [-6.26, 5.06, 13.28], [-6.26, 5.06, 16.52], [-6.26, -0.72, 16.52], [-6.25, -0.72, 19.88], [-6.25, 5.06, 19.88], [-6.25, 5.07, 23.23], [-6.26, -0.71, 23.19], [-2.49, 1.44, 6.59], [-1.23, 0.72, 6.59], [-1.26, 0.71, 9.91], [-2.51, 1.44, 9.91], [-2.5, 1.44, 13.28], [-1.25, 0.72, 13.28], [-1.25, 0.72, 16.52], [-2.5, 1.44, 16.52], [-2.49, 1.45, 19.88], [-1.24, 0.73, 19.88], [-1.25, 0.74, 23.2], [-2.5, 1.46, 23.24], [-3.74, 3.61, 6.59], [-2.49, 2.89, 6.59], [-2.51, 2.88, 9.91], [-3.76, 3.6, 9.91], [-3.75, 3.61, 13.28], [-2.5, 2.89, 13.28], [-2.5, 2.89, 16.52], [-3.75, 3.61, 16.52], [-3.75, 3.62, 19.88], [-2.49, 2.9, 19.88], [-2.5, 2.9, 23.22], [-3.75, 3.62, 23.21], [-4.99, 5.78, 6.59], [-3.74, 5.06, 6.59], [-3.76, 5.05, 9.91], [-5.01, 5.77, 9.91], [-5.0, 5.78, 13.28], [-3.75, 5.06, 13.28], [-3.75, 5.06, 16.52], [-5.0, 5.78, 16.52], [-5.0, 5.78, 19.89], [-3.75, 5.06, 19.88], [-3.75, 5.07, 23.23], [-5.0, 5.79, 23.24], [-13.75, -0.72, 6.59], [-12.49, -1.44, 6.59], [-12.52, -1.45, 9.91], [-13.77, -0.73, 9.91], [-13.76, -0.72, 13.28], [-12.51, -1.44, 13.28], [-12.51, -1.44, 16.52], [-13.76, -0.72, 16.52], [-13.75, -0.71, 19.89], [-12.5, -1.44, 19.88], [-12.51, -1.43, 23.2], [-13.76, -0.71, 23.17], [-1.23, 3.61, 6.59], [-13.75, 0.72, 6.59], [-13.77, 0.71, 9.91], [-1.26, 3.6, 9.91], [-1.25, 3.61, 13.28], [-13.76, 0.72, 13.28], [-13.76, 0.72, 16.52], [-1.25, 3.61, 16.52], [-1.25, 3.62, 19.88], [-13.76, 0.73, 19.88], [-13.76, 0.74, 23.18], [-1.25, 3.62, 23.19], [-2.49, 5.78, 6.59], [-1.23, 5.06, 6.59], [-1.26, 5.05, 9.91], [-2.51, 5.77, 9.91], [-2.5, 5.78, 13.28], [-1.25, 5.06, 13.28], [-1.25, 5.06, 16.52], [-2.5, 5.78, 16.52], [-2.5, 5.79, 19.88], [-1.25, 5.06, 19.88], [-1.25, 5.07, 23.2], [-2.5, 5.79, 23.2], [-13.76, 1.54, 43.19], [-0.86, 0.21, 43.17], [-12.7, -0.57, 43.79], [-2.27, 4.36, 43.81], [-3.13, 3.56, 41.6], [-11.61, -1.11, 41.6], [-2.47, 1.09, 41.47], [-12.5, 2.87, 41.48], [-13.43, 1.91, 39.33], [-1.29, 0.47, 39.33], [-12.81, -0.54, 39.41], [-2.16, 4.47, 39.41], [-3.08, 3.57, 37.24], [-11.66, -1.13, 37.24], [-2.53, 1.1, 37.24], [-12.44, 2.88, 37.24], [-13.4, 1.94, 35.1], [-1.34, 0.5, 35.1], [-12.85, -0.53, 35.1], [-2.12, 4.51, 35.1], [-3.08, 3.57, 32.95], [-11.66, -1.13, 32.95], [-2.53, 1.1, 32.95], [-12.44, 2.88, 32.95], [-13.43, 1.92, 30.86], [-1.29, 0.47, 30.87], [-12.81, -0.54, 30.78], [-2.16, 4.47, 30.78], [-3.15, 3.55, 28.62], [-11.61, -1.11, 28.6], [-2.46, 1.08, 28.71], [-12.5, 2.86, 28.7], [-13.78, 1.55, 27.02], [-0.86, 0.21, 27.02], [-12.71, -0.56, 26.41], [-2.29, 4.36, 26.4], [-6.88, 2.63, 43.19], [-7.74, -0.88, 43.17], [-5.82, 0.51, 43.79], [-9.15, 3.27, 43.81], [-10.01, 2.47, 41.6], [-4.73, -0.02, 41.6], [-9.35, 0.01, 41.47], [-5.62, 3.95, 41.48], [-6.55, 3.0, 39.33], [-8.17, -0.61, 39.33], [-5.93, 0.54, 39.41], [-9.04, 3.39, 39.41], [-9.96, 2.48, 37.24], [-4.78, -0.05, 37.24], [-9.41, 0.01, 37.24], [-5.56, 3.97, 37.24], [-6.52, 3.03, 35.1], [-8.22, -0.59, 35.1], [-5.97, 0.56, 35.1], [-9.0, 3.42, 35.1], [-9.96, 2.48, 32.95], [-4.78, -0.05, 32.95], [-9.41, 0.01, 32.95], [-5.56, 3.97, 32.95], [-6.55, 2.99, 30.87], [-8.17, -0.62, 30.87], [-5.93, 0.54, 30.79], [-9.04, 3.38, 30.78], [-10.02, 2.46, 28.61], [-4.72, -0.04, 28.62], [-9.34, -0.01, 28.7], [-5.63, 3.94, 28.7], [-6.88, 2.6, 27.0], [-7.71, -0.89, 27.03], [-5.8, 0.5, 26.42], [-9.15, 3.27, 26.41]], "relaxed_positions_A": [[-12.49, 1.44, 6.59], [-11.24, 0.72, 6.59], [-11.27, 0.71, 9.91], [-12.52, 1.44, 9.91], [-12.51, 1.44, 13.28], [-11.26, 0.72, 13.28], [-11.26, 0.72, 16.52], [-12.51, 1.44, 16.52], [-12.5, 1.45, 19.86], [-11.25, 0.73, 19.86], [-11.26, 0.73, 23.18], [-12.51, 1.46, 23.19], [-13.75, 3.61, 6.59], [-12.49, 2.89, 6.59], [-12.52, 2.88, 9.91], [-13.77, 3.6, 9.91], [-13.76, 3.61, 13.28], [-12.51, 2.89, 13.28], [-12.51, 2.89, 16.52], [-13.76, 3.61, 16.52], [-13.76, 3.62, 19.86], [-12.5, 2.9, 19.86], [-12.51, 2.9, 23.19], [-13.76, 3.62, 23.2], [-9.99, 1.44, 6.59], [-8.74, 0.72, 6.59], [-8.77, 0.71, 9.91], [-10.02, 1.44, 9.91], [-10.01, 1.44, 13.28], [-8.76, 0.72, 13.28], [-8.76, 0.72, 16.52], [-10.01, 1.44, 16.52], [-10.0, 1.45, 19.86], [-8.75, 0.73, 19.86], [-8.76, 0.74, 23.19], [-10.01, 1.46, 23.18], [-11.24, 3.61, 6.59], [-9.99, 2.89, 6.59], [-10.02, 2.88, 9.91], [-11.27, 3.6, 9.91], [-11.26, 3.61, 13.28], [-10.01, 2.89, 13.28], [-10.01, 2.89, 16.52], [-11.26, 3.61, 16.52], [-11.25, 3.62, 19.86], [-10.0, 2.9, 19.86], [-10.01, 2.9, 23.17], [-11.26, 3.62, 23.18], [-11.24, -0.72, 6.59], [-9.99, -1.44, 6.59], [-10.02, -1.45, 9.91], [-11.27, -0.73, 9.91], [-11.26, -0.72, 13.28], [-10.01, -1.44, 13.28], [-10.01, -1.44, 16.52], [-11.26, -0.72, 16.52], [-11.25, -0.71, 19.86], [-10.0, -1.44, 19.86], [-10.01, -1.43, 23.18], [-11.26, -0.71, 23.17], [-7.49, 1.44, 6.59], [-6.24, 0.72, 6.59], [-6.27, 0.71, 9.91], [-7.52, 1.44, 9.91], [-7.51, 1.44, 13.28], [-6.26, 0.72, 13.28], [-6.26, 0.72, 16.52], [-7.51, 1.44, 16.52], [-7.5, 1.45, 19.86], [-6.25, 0.73, 19.86], [-6.25, 0.73, 23.18], [-7.5, 1.46, 23.19], [-8.74, 3.61, 6.59], [-7.49, 2.89, 6.59], [-7.52, 2.88, 9.91], [-8.77, 3.6, 9.91], [-8.76, 3.61, 13.28], [-7.51, 2.89, 13.28], [-7.51, 2.89, 16.52], [-8.76, 3.61, 16.52], [-8.75, 3.62, 19.86], [-7.5, 2.9, 19.86], [-7.51, 2.9, 23.17], [-8.76, 3.62, 23.13], [-8.74, -0.72, 6.59], [-8.74, 5.06, 6.59], [-8.77, 5.05, 9.91], [-8.77, -0.73, 9.91], [-8.76, -0.72, 13.28], [-8.76, 5.06, 13.28], [-8.76, 5.06, 16.52], [-8.76, -0.72, 16.52], [-8.75, -0.71, 19.86], [-8.75, 5.06, 19.86], [-8.75, 5.07, 23.16], [-8.75, -0.71, 23.21], [-4.99, 1.44, 6.59], [-3.74, 0.72, 6.59], [-3.76, 0.71, 9.91], [-5.01, 1.44, 9.91], [-5.0, 1.44, 13.28], [-3.75, 0.72, 13.28], [-3.75, 0.72, 16.52], [-5.0, 1.44, 16.52], [-5.0, 1.45, 19.86], [-3.75, 0.73, 19.87], [-3.75, 0.74, 23.2], [-5.0, 1.46, 23.17], [-6.24, 3.61, 6.59], [-4.99, 2.89, 6.59], [-5.01, 2.88, 9.91], [-6.27, 3.6, 9.91], [-6.26, 3.61, 13.28], [-5.0, 2.89, 13.28], [-5.0, 2.89, 16.52], [-6.26, 3.61, 16.52], [-6.25, 3.62, 19.86], [-5.0, 2.9, 19.86], [-5.0, 2.9, 23.19], [-6.25, 3.62, 23.22], [-6.24, -0.72, 6.59], [-6.24, 5.06, 6.59], [-6.27, 5.05, 9.91], [-6.27, -0.73, 9.91], [-6.26, -0.72, 13.28], [-6.26, 5.06, 13.28], [-6.26, 5.06, 16.52], [-6.26, -0.72, 16.52], [-6.25, -0.71, 19.86], [-6.25, 5.06, 19.86], [-6.25, 5.07, 23.2], [-6.25, -0.71, 23.17], [-2.49, 1.44, 6.59], [-1.23, 0.72, 6.59], [-1.26, 0.71, 9.91], [-2.51, 1.44, 9.91], [-2.5, 1.44, 13.28], [-1.25, 0.72, 13.28], [-1.25, 0.72, 16.52], [-2.5, 1.44, 16.52], [-2.49, 1.45, 19.86], [-1.24, 0.73, 19.86], [-1.25, 0.74, 23.17], [-2.5, 1.46, 23.2], [-3.74, 3.61, 6.59], [-2.49, 2.89, 6.59], [-2.51, 2.88, 9.91], [-3.76, 3.6, 9.91], [-3.75, 3.61, 13.28], [-2.5, 2.89, 13.28], [-2.5, 2.89, 16.52], [-3.75, 3.61, 16.52], [-3.75, 3.62, 19.86], [-2.49, 2.9, 19.86], [-2.5, 2.9, 23.19], [-3.75, 3.62, 23.19], [-4.99, 5.78, 6.59], [-3.74, 5.06, 6.59], [-3.76, 5.05, 9.91], [-5.01, 5.77, 9.91], [-5.0, 5.78, 13.28], [-3.75, 5.06, 13.28], [-3.75, 5.06, 16.52], [-5.0, 5.78, 16.52], [-5.0, 5.79, 19.86], [-3.75, 5.06, 19.86], [-3.75, 5.07, 23.19], [-5.0, 5.79, 23.21], [-13.75, -0.72, 6.59], [-12.49, -1.44, 6.59], [-12.52, -1.45, 9.91], [-13.77, -0.73, 9.91], [-13.76, -0.72, 13.28], [-12.51, -1.44, 13.28], [-12.51, -1.44, 16.52], [-13.76, -0.72, 16.52], [-13.75, -0.71, 19.86], [-12.5, -1.44, 19.86], [-12.51, -1.43, 23.17], [-13.76, -0.71, 23.15], [-1.23, 3.61, 6.59], [-13.75, 0.72, 6.59], [-13.77, 0.71, 9.91], [-1.26, 3.6, 9.91], [-1.25, 3.61, 13.28], [-13.76, 0.72, 13.28], [-13.76, 0.72, 16.52], [-1.25, 3.61, 16.52], [-1.24, 3.62, 19.86], [-13.75, 0.73, 19.86], [-13.76, 0.73, 23.16], [-1.25, 3.62, 23.16], [-2.49, 5.78, 6.59], [-1.23, 5.06, 6.59], [-1.26, 5.05, 9.91], [-2.51, 5.77, 9.91], [-2.5, 5.78, 13.28], [-1.25, 5.06, 13.28], [-1.25, 5.06, 16.52], [-2.5, 5.78, 16.52], [-2.49, 5.79, 19.86], [-1.24, 5.06, 19.86], [-1.25, 5.07, 23.18], [-2.5, 5.79, 23.18], [-13.76, 1.53, 43.2], [-0.86, 0.19, 43.18], [-12.7, -0.58, 43.8], [-2.27, 4.35, 43.82], [-3.13, 3.54, 41.6], [-11.61, -1.12, 41.61], [-2.47, 1.08, 41.48], [-12.5, 2.86, 41.49], [-13.43, 1.9, 39.34], [-1.29, 0.46, 39.34], [-12.81, -0.55, 39.41], [-2.16, 4.46, 39.42], [-3.08, 3.56, 37.25], [-11.66, -1.14, 37.25], [-2.53, 1.09, 37.25], [-12.45, 2.87, 37.25], [-13.41, 1.93, 35.1], [-1.34, 0.49, 35.11], [-12.85, -0.54, 35.1], [-2.12, 4.5, 35.1], [-3.08, 3.56, 32.96], [-11.66, -1.14, 32.96], [-2.53, 1.09, 32.96], [-12.45, 2.87, 32.96], [-13.43, 1.91, 30.85], [-1.29, 0.47, 30.86], [-12.81, -0.54, 30.8], [-2.16, 4.47, 30.8], [-3.14, 3.55, 28.64], [-11.61, -1.12, 28.62], [-2.47, 1.08, 28.71], [-12.51, 2.86, 28.7], [-13.76, 1.55, 26.97], [-0.88, 0.22, 26.97], [-12.69, -0.57, 26.42], [-2.3, 4.35, 26.42], [-6.88, 2.62, 43.2], [-7.74, -0.89, 43.18], [-5.82, 0.5, 43.8], [-9.15, 3.26, 43.82], [-10.01, 2.46, 41.6], [-4.73, -0.03, 41.61], [-9.35, -0.01, 41.48], [-5.62, 3.94, 41.49], [-6.55, 2.99, 39.34], [-8.17, -0.62, 39.34], [-5.93, 0.53, 39.41], [-9.04, 3.38, 39.42], [-9.97, 2.47, 37.25], [-4.78, -0.06, 37.25], [-9.41, 0.0, 37.25], [-5.57, 3.96, 37.25], [-6.52, 3.01, 35.1], [-8.22, -0.6, 35.11], [-5.97, 0.54, 35.1], [-9.01, 3.41, 35.1], [-9.97, 2.47, 32.96], [-4.78, -0.06, 32.96], [-9.41, 0.0, 32.96], [-5.57, 3.96, 32.96], [-6.55, 3.0, 30.85], [-8.18, -0.62, 30.86], [-5.94, 0.54, 30.8], [-9.04, 3.38, 30.8], [-10.01, 2.46, 28.63], [-4.73, -0.04, 28.63], [-9.34, -0.01, 28.69], [-5.63, 3.94, 28.7], [-6.87, 2.63, 26.95], [-7.74, -0.88, 26.96], [-5.79, 0.5, 26.42], [-9.18, 3.26, 26.41]], "largest_force_eV_per_A": 0.044}, "run_times": ["structure search with the learned potential PET-MAD and D3 (276 atoms): 1,039 s on 16 vCPUs (Intel Xeon).", "r²SCAN+rVV10 potentials and edges of a bulk crystal in our DFT code, 2 runs (4 atoms): 3 to 5 s each on 16 vCPUs (AMD EPYC, Intel Xeon).", "HSE06 band edges of a bulk crystal in our DFT code, 2 runs (4 atoms): 4 to 23 s each on 16 vCPUs (AMD EPYC, Intel Xeon).", "r²SCAN+rVV10 relaxation of a slab in our DFT code, 3 runs (72 to 276 atoms): 72 to 567 s each on 16 vCPUs (AMD EPYC).", "r²SCAN+rVV10 single point of a slab in our DFT code, 3 runs (72 to 276 atoms): 61 to 243 s each on 16 vCPUs (AMD EPYC)."]}